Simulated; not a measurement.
{"series": "Adsorption of the fluoromethanes on bare monoclinic HfO₂(001)", "what_changes": "the number of F", "about": "These values are gathered from the members' own records, and the series may have further members that aren't given here. A pair of members is compared in the methods that have both. The methods disagree on it if two put it in opposite orders, each by more than any stated margin, and it's otherwise too close to tell if one is within that margin. Signs are counted likewise. A percentage is null where the mean size is within the margin. Agreement between methods doesn't show that they're right.", "quantities": [{"quantity": "adsorption energy, in eV", "methods_and_checks": ["Plane-wave PAW DFT, with one adsorbate in a periodic slab's cell. A learned potential proposed the poses, r²SCAN+rVV10 relaxed the best, and the other functionals took its lowest structure, which they relaxed again on metals and left as it was elsewhere, so another form may be lower in them. Each value is for the lowest structure found in which the adsorbate stays whole, counted from the clean slab and the free adsorbate, and is negative for binding. A member that reacted in every start, or in effect in its lowest structure, is missing. Reactions weren't searched for and no barrier was calculated, so a member with no remark on a lower product may be only metastable too. Members can also differ in their cell, as each one's coverage shows, and unlike surfaces in their slab's thickness and in how fully they're ended."], "members": [{"member": "CH4", "note": "0.9 per nm²; H partly bonded to the surface's Hf at 2.57 Å; counted from a metastable form of the clean slab", "r²SCAN+rVV10": -0.29, "rev-vdW-DF2": -0.17, "RPBE-D3": -0.15, "HSE06-D3": -0.28, "ωB97M-V": -0.28}, {"member": "CHF3", "note": "0.9 per nm²; F bonded to the surface's Hf at 2.35 Å, with 2 Hf–O bonds of the slab opened; counted from a metastable form of the clean slab; its class is unchecked against measurements", "r²SCAN+rVV10": -0.74, "rev-vdW-DF2": -0.42, "RPBE-D3": -0.12, "HSE06-D3": -0.56, "ωB97M-V": -0.72}, {"member": "CF4", "note": "0.9 per nm²; F bonded to the surface's Hf at 2.52 Å; counted from a metastable form of the clean slab; its class is unchecked against measurements", "r²SCAN+rVV10": -0.4, "rev-vdW-DF2": -0.21, "RPBE-D3": -0.05, "HSE06-D3": -0.25, "ωB97M-V": -0.38}], "agreement": {"margin": 0.05, "all methods": {"on_each_member's_sign": {"agree": 2, "disagree": 0, "too_close_to_tell": 1}, "on_each_pair's_order": {"agree": 1, "disagree": 1, "too_close_to_tell": 1}}, "rev-vdW-DF2 against r²SCAN+rVV10": {"on_each_member's_sign": {"agree": 3, "disagree": 0}, "on_each_pair's_order": {"agree": 2, "disagree": 0, "too_close_to_tell": 1}, "mean_difference": 0.21, "mean_absolute_difference_as_percent_of_the_mean_size": 44.1, "mean_absolute_difference_in_changes_between_members_as_percent_of_their_mean_size": 44.4}, "RPBE-D3 against r²SCAN+rVV10": {"on_each_member's_sign": {"agree": 2, "disagree": 0, "too_close_to_tell": 1}, "on_each_pair's_order": {"agree": 1, "disagree": 1, "too_close_to_tell": 1}, "mean_difference": 0.37, "mean_absolute_difference_as_percent_of_the_mean_size": 77.6, "mean_absolute_difference_in_changes_between_members_as_percent_of_their_mean_size": 106.7}, "HSE06-D3 against r²SCAN+rVV10": {"on_each_member's_sign": {"agree": 3, "disagree": 0}, "on_each_pair's_order": {"agree": 2, "disagree": 0, "too_close_to_tell": 1}, "mean_difference": 0.113, "mean_absolute_difference_as_percent_of_the_mean_size": 23.8, "mean_absolute_difference_in_changes_between_members_as_percent_of_their_mean_size": 37.8}, "ωB97M-V against r²SCAN+rVV10": {"on_each_member's_sign": {"agree": 3, "disagree": 0}, "on_each_pair's_order": {"agree": 3, "disagree": 0}, "mean_difference": 0.0167, "mean_absolute_difference_as_percent_of_the_mean_size": 3.5, "mean_absolute_difference_in_changes_between_members_as_percent_of_their_mean_size": 2.2}}}]}